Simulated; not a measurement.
{"series": "Diffusion of Cl in place of Si, with one Si vacancy, along grain boundaries of NiSi (MnP type)", "what_changes": "the boundary", "about": "These values are gathered from the members' own records, and the series may have further members that aren't given here. A pair of members is compared in the methods that have both. The methods disagree on it if two put it in opposite orders, each by more than any stated margin, and it's otherwise too close to tell if one is within that margin. Signs are counted likewise. A percentage is null where the mean size is within the margin. Agreement between methods doesn't show that they're right.", "quantities": [{"quantity": "migration barrier in the easiest direction, in eV", "methods_and_checks": ["r²SCAN forms and saddles in the DFT code, from a learned potential's search, with the other methods as single points on those structures, scaled to their own lattices. They're at 0 K, with one defect in a small periodic cell. Each migration barrier counts from the lowest state in its own cell, so a boundary that binds the mover can have a higher one than the crystal and still carry more. A migration barrier leaves out the cost of forming the defect. Antisites weren't sought beside a guest, while one of the host's own defects stands for any small group that was found with that atom less or more. Too few measurements could be compared to pass or fail our migration barriers in conducting compounds. The mean error of r²SCAN was 1.56 eV for 3 loosely measured activation energies of guests in films of TiN (205% of their size, with all of ours too high). Such measurements disagree widely, and a film may have open gaps between its grains."], "members": [{"member": "(011) twin boundary", "r²SCAN": 1.41, "PBEsol": 1.43, "RPBE": 1.26}, {"member": "(101) twin boundary", "r²SCAN": 1.73, "PBEsol": 1.61, "RPBE": 1.47}, {"member": "(110) twin boundary", "note": "For Cl in place of Si, with one Si vacancy, at the boundary: its route along [001] passes a form with an atom on another element's site, and such routes weren't sought systematically.", "r²SCAN": 2.1, "PBEsol": 2.13, "RPBE": 1.84}, {"member": "(111) twin boundary", "note": "At the boundary a lone Si vacancy's lowest route passes through antisites in r²SCAN. Those weren't sought systematically beside the guest, so the guest's barrier may be too high, and its values don't compare with that vacancy's.", "r²SCAN": 2.95, "PBEsol": 3.03, "RPBE": 2.59}], "agreement": {"margin": 0.05, "all methods": {"on_each_member's_sign": {"agree": 4, "disagree": 0}, "on_each_pair's_order": {"agree": 6, "disagree": 0}}, "PBEsol against r²SCAN": {"on_each_member's_sign": {"agree": 4, "disagree": 0}, "on_each_pair's_order": {"agree": 6, "disagree": 0}, "mean_difference": 0.0025, "mean_absolute_difference_as_percent_of_the_mean_size": 3.1, "mean_absolute_difference_in_changes_between_members_as_percent_of_their_mean_size": 12.2}, "RPBE against r²SCAN": {"on_each_member's_sign": {"agree": 4, "disagree": 0}, "on_each_pair's_order": {"agree": 6, "disagree": 0}, "mean_difference": -0.258, "mean_absolute_difference_as_percent_of_the_mean_size": 12.6, "mean_absolute_difference_in_changes_between_members_as_percent_of_their_mean_size": 12.6}}}, {"quantity": "segregation energy of the lowest state, in eV (negative where it's bound)", "methods_and_checks": ["r²SCAN forms and saddles in the DFT code, from a learned potential's search, with the other methods as single points on those structures, scaled to their own lattices. They're at 0 K, with one defect in a small periodic cell. Each migration barrier counts from the lowest state in its own cell, so a boundary that binds the mover can have a higher one than the crystal and still carry more. A migration barrier leaves out the cost of forming the defect. Antisites weren't sought beside a guest, while one of the host's own defects stands for any small group that was found with that atom less or more. Too few measurements could be compared to pass or fail our migration barriers in conducting compounds. The mean error of r²SCAN was 1.56 eV for 3 loosely measured activation energies of guests in films of TiN (205% of their size, with all of ours too high). Such measurements disagree widely, and a film may have open gaps between its grains. "], "members": [{"member": "(011) twin boundary", "r²SCAN": -0.42, "PBEsol": -0.4, "RPBE": -0.35}, {"member": "(101) twin boundary", "r²SCAN": -0.93, "PBEsol": -0.73, "RPBE": -0.78}, {"member": "(110) twin boundary", "note": "For Cl in place of Si, with one Si vacancy, at the boundary: its route along [001] passes a form with an atom on another element's site, and such routes weren't sought systematically.", "r²SCAN": -1.29, "PBEsol": -1.27, "RPBE": -1.14}, {"member": "(111) twin boundary", "note": "At the boundary a lone Si vacancy's lowest route passes through antisites in r²SCAN. Those weren't sought systematically beside the guest, so the guest's barrier may be too high, and its values don't compare with that vacancy's.", "r²SCAN": -1.74, "PBEsol": -1.68, "RPBE": -1.53}], "agreement": {"margin": 0.05, "all methods": {"on_each_member's_sign": {"agree": 4, "disagree": 0}, "on_each_pair's_order": {"agree": 6, "disagree": 0}}, "PBEsol against r²SCAN": {"on_each_member's_sign": {"agree": 4, "disagree": 0}, "on_each_pair's_order": {"agree": 6, "disagree": 0}, "mean_difference": 0.075, "mean_absolute_difference_as_percent_of_the_mean_size": 6.8, "mean_absolute_difference_in_changes_between_members_as_percent_of_their_mean_size": 13.4}, "RPBE against r²SCAN": {"on_each_member's_sign": {"agree": 4, "disagree": 0}, "on_each_pair's_order": {"agree": 6, "disagree": 0}, "mean_difference": 0.145, "mean_absolute_difference_as_percent_of_the_mean_size": 13.2, "mean_absolute_difference_in_changes_between_members_as_percent_of_their_mean_size": 9.7}}}, {"quantity": "migration barrier in the easiest direction less the perfect crystal's, in eV", "methods_and_checks": ["r²SCAN forms and saddles in the DFT code, from a learned potential's search, with the other methods as single points on those structures, scaled to their own lattices. They're at 0 K, with one defect in a small periodic cell. Each migration barrier counts from the lowest state in its own cell, so a boundary that binds the mover can have a higher one than the crystal and still carry more. A migration barrier leaves out the cost of forming the defect. Antisites weren't sought beside a guest, while one of the host's own defects stands for any small group that was found with that atom less or more. Too few measurements could be compared to pass or fail our migration barriers in conducting compounds. The mean error of r²SCAN was 1.56 eV for 3 loosely measured activation energies of guests in films of TiN (205% of their size, with all of ours too high). Such measurements disagree widely, and a film may have open gaps between its grains."], "members": [{"member": "(011) twin boundary", "r²SCAN": -0.04, "PBEsol": -0.03, "RPBE": -0.01}, {"member": "(101) twin boundary", "r²SCAN": 0.28, "PBEsol": 0.14, "RPBE": 0.2}, {"member": "(110) twin boundary", "note": "For Cl in place of Si, with one Si vacancy, at the boundary: its route along [001] passes a form with an atom on another element's site, and such routes weren't sought systematically.", "r²SCAN": 0.65, "PBEsol": 0.66, "RPBE": 0.57}, {"member": "(111) twin boundary", "note": "At the boundary a lone Si vacancy's lowest route passes through antisites in r²SCAN. Those weren't sought systematically beside the guest, so the guest's barrier may be too high, and its values don't compare with that vacancy's.", "r²SCAN": 1.5, "PBEsol": 1.56, "RPBE": 1.32}], "agreement": {"margin": 0.05, "all methods": {"on_each_member's_sign": {"agree": 3, "disagree": 0, "too_close_to_tell": 1}, "on_each_pair's_order": {"agree": 6, "disagree": 0}}, "PBEsol against r²SCAN": {"on_each_member's_sign": {"agree": 3, "disagree": 0, "too_close_to_tell": 1}, "on_each_pair's_order": {"agree": 6, "disagree": 0}, "mean_difference": -0.015, "mean_absolute_difference_as_percent_of_the_mean_size": 8.9, "mean_absolute_difference_in_changes_between_members_as_percent_of_their_mean_size": 12.0}, "RPBE against r²SCAN": {"on_each_member's_sign": {"agree": 3, "disagree": 0, "too_close_to_tell": 1}, "on_each_pair's_order": {"agree": 6, "disagree": 0}, "mean_difference": -0.0775, "mean_absolute_difference_as_percent_of_the_mean_size": 15.0, "mean_absolute_difference_in_changes_between_members_as_percent_of_their_mean_size": 12.6}}}, {"quantity": "activation energy of that mover's dilute flux in the easiest direction less the perfect crystal's, in eV (with the segregation energy counted)", "methods_and_checks": ["r²SCAN forms and saddles in the DFT code, from a learned potential's search, with the other methods as single points on those structures, scaled to their own lattices. They're at 0 K, with one defect in a small periodic cell. Each migration barrier counts from the lowest state in its own cell, so a boundary that binds the mover can have a higher one than the crystal and still carry more. A migration barrier leaves out the cost of forming the defect. Antisites weren't sought beside a guest, while one of the host's own defects stands for any small group that was found with that atom less or more. Too few measurements could be compared to pass or fail our migration barriers in conducting compounds. The mean error of r²SCAN was 1.56 eV for 3 loosely measured activation energies of guests in films of TiN (205% of their size, with all of ours too high). Such measurements disagree widely, and a film may have open gaps between its grains. "], "members": [{"member": "(011) twin boundary", "r²SCAN": -0.46, "PBEsol": -0.43, "RPBE": -0.35}, {"member": "(101) twin boundary", "r²SCAN": -0.66, "PBEsol": -0.59, "RPBE": -0.58}, {"member": "(110) twin boundary", "note": "For Cl in place of Si, with one Si vacancy, at the boundary: its route along [001] passes a form with an atom on another element's site, and such routes weren't sought systematically.", "r²SCAN": -0.64, "PBEsol": -0.61, "RPBE": -0.57}, {"member": "(111) twin boundary", "note": "At the boundary a lone Si vacancy's lowest route passes through antisites in r²SCAN. Those weren't sought systematically beside the guest, so the guest's barrier may be too high, and its values don't compare with that vacancy's.", "r²SCAN": -0.24, "PBEsol": -0.12, "RPBE": -0.21}], "agreement": {"margin": 0.05, "all methods": {"on_each_member's_sign": {"agree": 4, "disagree": 0}, "on_each_pair's_order": {"agree": 5, "disagree": 0, "too_close_to_tell": 1}}, "PBEsol against r²SCAN": {"on_each_member's_sign": {"agree": 4, "disagree": 0}, "on_each_pair's_order": {"agree": 5, "disagree": 0, "too_close_to_tell": 1}, "mean_difference": 0.0625, "mean_absolute_difference_as_percent_of_the_mean_size": 12.5, "mean_absolute_difference_in_changes_between_members_as_percent_of_their_mean_size": 21.5}, "RPBE against r²SCAN": {"on_each_member's_sign": {"agree": 4, "disagree": 0}, "on_each_pair's_order": {"agree": 5, "disagree": 0, "too_close_to_tell": 1}, "mean_difference": 0.0725, "mean_absolute_difference_as_percent_of_the_mean_size": 14.5, "mean_absolute_difference_in_changes_between_members_as_percent_of_their_mean_size": 17.4}}}]}